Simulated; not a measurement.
{"material": "R-3m GeSb₂Te₄(0001) on P-3m1 Ho₂O₂Se(0001)", "family": "junctions of semiconductors and insulators", "design": {"substrate": "Ho2O2Se", "film": "GeSb2Te4", "fit": 1}, "method": "One abrupt interface between two stoichiometric slabs in vacuum, at 0 K, with the film strained to the substrate. Indices are on the axes of each space group's standard setting. Each crystal was relaxed beforehand in r²SCAN+rVV10 in VASP. The learned potential PET-MAD ranked its faces and endings, and with D3 chose the arrangement, and but for magnetic metals and some other magnets set the film's thinning and inner displacements and each slab's far face, which DFT holds as they are. r²SCAN+rVV10 in our DFT code (PAW, 480 eV, dipole correction) relaxed up to 6 Å on each side of the interface, and the same atoms of each slab alone, for up to three pairs of endings. The values are those of the pair with the highest work of separation less the cost of its two cuts, which is the potential's less what the bare slabs gain in DFT. Band edges are those of the unstrained bulk crystals in HSE06, plus any spin–orbit shift, lined up by the atoms' potentials in each slab's middle, and followed to the interface along any field there. The spin–orbit shifts of GeSb₂Te₄ are HSE06's own, on that build. They're how far the whole zone's edges move, against the mean potential, when the coupling is turned on. The spin–orbit shifts of Ho₂O₂Se are from r²SCAN in VASP.", "check_against_measurements": {"summary": "The valence offsets were compared with published measurements on 103 pairs, whatever face was measured, and the conduction offsets on 40, many of them derived from measured gaps. They were 0.91 and 0.93 eV off (root mean square). Half of the valence offsets were within 0.38 eV, but 19 missed by over 1 eV, and the worst by 3.9 eV. Sorted afterwards, those with a face that is said to be made neutral by a partly filled plane, or with a warning of a field, did no better than predicting no change, and those with a gap of over 6 eV were about 1.2 eV off. The work and the dipole are unchecked. About a fifth of the library was added after this comparison: most of its magnets, ordered alloys and semimetals, every crystal of over 24 atoms, and those with Pr, Nd or a noble gas.", "properties": {"valence offset": {"bar": "missed, with a mean error in a change of 0.92 eV, against a bar of 0.35 and 1.76 for predicting no change", "least_change_taken_as_resolved": "0.95 eV"}, "conduction offset": {"bar": "missed, with a mean error in a change of 0.70 eV, against a bar of 0.35 and 1.42 for predicting no change", "least_change_taken_as_resolved": "0.95 eV"}}}, "known_limit": "Where our DFT code holds a lanthanide's 4f shell in the core, it uses pslibrary's PAW files with an added f projector. That projector was set by agreement with VASP, so a repeat in VASP isn't wholly independent. Our DFT code often warns that a k-mesh, which is shifted off Γ, lacks the crystal's symmetry. For 107 bulk crystals with that warning, the HSE06 gaps were within 0.1 eV of VASP's. Its effect on the slabs is untested.", "warnings": ["The 4f electrons of Ho are held in the core, as for a trivalent atom, by pslibrary's PAW files with an added f projector that was set by agreement with VASP.", "GeSb₂Te₄ is a small ordered cell, which stands for a crystal whose mixed atoms are usually disordered. Its gap and band edges may differ from a random one's by a few tenths of an eV.", "Nothing tests how far the two crystals would react in time, or whether this interface could be grown. Other faces, endings or oxygen contents can give very different values."], "caution": "Some of these results are doubtful; see the notes after them.", "substrate": {"formula": "Ho2O2Se", "space_group": "P-3m1", "lattice_lengths_A": [3.79, 3.79, 6.744], "face": "(0001)", "cells_in_the_ending": 1, "outer_planes_before_relaxing": "O, Ho at 0.6 Å, Se at 2.5 Å", "on_the_relaxed_bare_face": "each element's outermost atom lies at a depth of 0.0 Å for O, 0.6 Å for Ho and 2.5 Å for Se", "hse06_gap_eV": 2.96, "r2scan_rvv10_gap_without_spin_orbit_coupling_eV": 2.48, "spin_orbit_coupling_included": true, "bare_ionisation_energy_eV": 4.87, "bare_electron_affinity_eV": 1.91}, "film": {"formula": "GeSb2Te4", "space_group": "R-3m", "lattice_lengths_A": [4.26, 4.26, 41.25], "face": "(0001)", "cells_in_the_ending": 1, "outer_planes_before_relaxing": "Te, Sb at 1.7 Å", "on_the_relaxed_bare_face": "each element's outermost atom lies at a depth of 0.0 Å for Te, 1.6 Å for Sb and 5.2 Å for Ge", "note": "The lattice lengths are the unstrained crystal's, and the bare levels the strained film's.", "hse06_gap_eV": 0.12, "r2scan_rvv10_gap_without_spin_orbit_coupling_eV": 0.31, "spin_orbit_coupling_included": true, "bare_ionisation_energy_eV": 4.67, "bare_electron_affinity_eV": 4.55}, "fit": "3 cells of GeSb₂Te₄(0001) on 4 of Ho₂O₂Se(0001), with [1-100] along [11-20], in 49.8 Å² and 102 atoms; the film is strained by +2.7% and +2.7% in the plane and −3.2% along its normal", "values": {"valence_offset_eV": 0.14, "conduction_offset_eV": -2.69, "work_of_separation_J_per_m2": 0.34, "shortest_distance_across_A": 3.21, "interface_dipole_eV": -0.05, "alignment": "between types I and II, as the two valence edges are nearly level"}, "standard_errors": {}, "definitions": {"valence_offset_eV": "The film's valence edge less the substrate's.", "conduction_offset_eV": "The film's conduction edge less the substrate's.", "work_of_separation_J_per_m2": "The energy to part the interface into two relaxed slabs, with the film still strained.", "shortest_distance_across_A": "The shortest distance between an atom of the substrate and one of the film.", "interface_dipole_eV": "How far joining raises the film's levels against the substrate's, from where a common vacuum level puts them."}, "search": ["the learned potential PET-MAD, with D3's dispersion, relaxed 32 placings, and has a work of separation of 0.40 J/m² for this one", "Ho₂O₂Se ends, before relaxing and in one cell of its face, in O, Ho at 0.6 Å, Se at 2.5 Å", "GeSb₂Te₄ ends, before relaxing and in one cell of its face, in Te, Sb at 1.7 Å", "the potential has no spin, and was given Y in place of Ho"], "other_endings": [], "bonding": "shortest distance across 3.21 Å (Te–O, the film's atom first); contacts within 1.17 times their covalent radii and 0.7 Å of both atoms' shortest: Te–Ho 6.0 per nm² at 3.61–3.62 Å", "structure": {"cell_A": [[7.579, 0.0, 0.0], [-3.79, 6.564, 0.0], [0.0, 0.0, 60.48]], "symbols": "O Ho Se Ho O O Ho Se Ho O O Ho Se Ho O O Ho Se Ho O O Ho Se Ho O O Ho Se Ho O O Ho Se Ho O O Ho Se Ho O O Ho Se Ho O O Ho Se Ho O O Ho Se Ho O O Ho Se Ho O Te Sb Te Ge Te Sb Te Te Sb Te Ge Te Sb Te Te Sb Te Ge Te Sb Te Te Sb Te Ge Te Sb Te Te Sb Te Ge Te Sb Te Te Sb Te Ge Te Sb Te", "substrate_atoms": 60, "positions_from_the_learned_potential_A": [[-0.0, 2.19, 7.58], [1.89, 1.09, 8.15], [-0.0, 0.0, 10.15], [-0.0, 2.19, 12.15], [1.89, 1.09, 12.73], [-0.0, 2.19, 14.42], [1.89, 1.09, 14.99], [0.0, 0.0, 16.95], [-0.0, 2.19, 18.92], [1.89, 1.09, 19.48], [-0.0, 2.19, 21.17], [1.89, 1.1, 21.76], [0.01, 0.0, 23.74], [0.02, 2.21, 25.77], [1.9, 1.09, 26.28], [-1.89, 5.47, 7.58], [-0.0, 4.37, 8.15], [-1.9, 3.28, 10.15], [-1.9, 5.47, 12.15], [-0.0, 4.38, 12.73], [-1.89, 5.47, 14.42], [-0.0, 4.38, 14.99], [5.68, 3.28, 16.95], [-1.89, 5.47, 18.92], [-0.0, 4.38, 19.48], [-1.89, 5.47, 21.17], [-0.0, 4.38, 21.76], [5.68, 3.28, 23.75], [-1.92, 5.48, 25.77], [-0.02, 4.43, 26.26], [3.79, 2.19, 7.58], [5.68, 1.09, 8.15], [3.79, 0.0, 10.15], [3.79, 2.19, 12.15], [5.68, 1.09, 12.73], [3.79, 2.19, 14.42], [5.68, 1.09, 14.99], [3.79, 0.0, 16.95], [3.79, 2.19, 18.92], [5.68, 1.09, 19.48], [3.79, 2.19, 21.17], [5.68, 1.1, 21.76], [3.78, 0.01, 23.74], [3.79, 2.17, 25.77], [5.74, 1.08, 26.26], [1.89, 5.47, 7.58], [3.79, 4.37, 8.15], [1.89, 3.28, 10.15], [1.89, 5.47, 12.15], [3.79, 4.38, 12.73], [1.89, 5.47, 14.42], [3.79, 4.38, 14.99], [1.89, 3.28, 16.95], [1.89, 5.47, 18.92], [3.79, 4.38, 19.48], [1.89, 5.47, 21.17], [3.79, 4.38, 21.76], [1.89, 3.28, 23.74], [1.89, 5.47, 25.71], [3.75, 4.34, 26.26], [1.9, 1.08, 52.9], [0.63, 3.28, 51.26], [3.17, 3.27, 49.29], [1.89, 1.1, 47.67], [0.64, 3.27, 46.0], [6.94, 1.1, 44.05], [1.9, 1.09, 42.41], [0.64, 3.28, 39.61], [3.15, 3.28, 37.97], [1.9, 1.09, 36.02], [0.62, 3.28, 34.36], [6.88, 1.04, 32.72], [1.9, 1.09, 30.75], [0.63, 3.13, 29.13], [5.69, 3.27, 52.9], [4.42, 5.47, 51.26], [-0.62, 5.46, 49.29], [5.68, 3.28, 47.67], [-3.15, 5.46, 46.0], [3.15, 3.28, 44.05], [5.69, 3.27, 42.41], [-3.15, 5.47, 39.61], [-0.64, 5.47, 37.97], [-1.89, 3.27, 36.02], [4.41, 5.47, 34.36], [3.16, 3.37, 32.72], [-1.89, 3.28, 30.77], [-3.02, 5.52, 29.13], [1.9, 5.46, 52.9], [4.42, 1.1, 51.26], [-0.62, 1.09, 49.29], [1.89, 5.47, 47.67], [4.43, 1.08, 46.0], [-0.63, 5.47, 44.05], [1.9, 5.46, 42.41], [4.42, 1.09, 39.61], [6.94, 1.1, 37.97], [1.9, 5.46, 36.02], [4.41, 1.1, 34.36], [-0.55, 5.43, 32.72], [1.9, 5.47, 30.83], [4.31, 1.18, 29.13]], "relaxed_positions_A": [[0.0, 2.19, 7.58], [1.89, 1.09, 8.15], [-0.0, 0.0, 10.15], [-0.0, 2.19, 12.15], [1.89, 1.09, 12.73], [0.0, 2.19, 14.42], [1.89, 1.09, 14.99], [0.0, 0.0, 16.95], [0.0, 2.19, 18.92], [1.89, 1.09, 19.48], [0.0, 2.19, 21.17], [1.89, 1.09, 21.73], [0.0, 0.0, 23.69], [0.01, 2.2, 25.67], [1.89, 1.09, 26.21], [-1.89, 5.47, 7.58], [-0.0, 4.37, 8.15], [-1.9, 3.28, 10.15], [-1.9, 5.47, 12.15], [0.0, 4.38, 12.73], [-1.89, 5.47, 14.42], [0.0, 4.38, 14.99], [5.68, 3.28, 16.95], [-1.89, 5.47, 18.92], [0.0, 4.38, 19.48], [-1.89, 5.47, 21.17], [-0.0, 4.38, 21.73], [5.68, 3.28, 23.7], [-1.91, 5.48, 25.67], [-0.01, 4.42, 26.2], [3.79, 2.19, 7.58], [5.68, 1.09, 8.15], [3.79, 0.0, 10.15], [3.79, 2.19, 12.15], [5.68, 1.09, 12.73], [3.79, 2.19, 14.42], [5.68, 1.09, 14.99], [3.79, 0.0, 16.95], [3.79, 2.19, 18.92], [5.68, 1.09, 19.48], [3.79, 2.19, 21.17], [5.68, 1.1, 21.73], [3.78, 0.0, 23.69], [3.79, 2.18, 25.67], [5.72, 1.08, 26.2], [1.89, 5.47, 7.58], [3.79, 4.37, 8.15], [1.89, 3.28, 10.15], [1.89, 5.47, 12.15], [3.79, 4.38, 12.73], [1.89, 5.47, 14.42], [3.79, 4.38, 14.99], [1.89, 3.28, 16.95], [1.89, 5.47, 18.92], [3.79, 4.38, 19.48], [1.89, 5.47, 21.17], [3.79, 4.38, 21.73], [1.9, 3.28, 23.69], [1.89, 5.47, 25.63], [3.76, 4.35, 26.2], [1.9, 1.09, 52.91], [0.63, 3.29, 51.27], [3.16, 3.28, 49.3], [1.89, 1.1, 47.68], [0.64, 3.28, 46.01], [6.94, 1.1, 44.06], [1.9, 1.09, 42.42], [0.63, 3.28, 39.62], [3.15, 3.29, 37.98], [1.9, 1.09, 36.03], [0.62, 3.29, 34.37], [6.89, 1.05, 32.73], [1.89, 1.1, 30.72], [0.63, 3.17, 29.09], [5.69, 3.28, 52.91], [4.42, 5.48, 51.27], [-0.63, 5.47, 49.3], [5.68, 3.29, 47.68], [-3.15, 5.46, 46.01], [3.15, 3.29, 44.06], [5.69, 3.28, 42.42], [-3.16, 5.47, 39.62], [-0.64, 5.48, 37.98], [-1.89, 3.28, 36.03], [4.41, 5.48, 34.37], [3.17, 3.36, 32.73], [-1.9, 3.29, 30.71], [-3.05, 5.52, 29.1], [1.9, 5.46, 52.91], [4.42, 1.1, 51.27], [-0.63, 1.09, 49.3], [1.89, 5.48, 47.68], [4.43, 1.09, 46.01], [-0.64, 5.48, 44.06], [1.9, 5.47, 42.42], [4.42, 1.09, 39.62], [6.94, 1.1, 37.98], [1.9, 5.47, 36.03], [4.41, 1.1, 34.37], [-0.56, 5.43, 32.73], [1.89, 5.48, 30.86], [4.34, 1.15, 29.1]], "largest_force_eV_per_A": 0.011}, "notes_on_the_results": {"warnings": ["Spin–orbit coupling may close or invert GeSb₂Te₄'s gap, so its edges may be out by a few tenths of an eV.", "The comparison with measurements had no search of the whole zone, and took every spin–orbit shift from r²SCAN, so it doesn't test how the edges of GeSb₂Te₄ are found here."]}, "run_times": ["structure search with the learned potential PET-MAD and D3 (102 atoms): 106 s on 16 vCPUs (Intel Xeon).", "r²SCAN+rVV10 potentials and edges of a bulk crystal in our DFT code, 2 runs (5 to 7 atoms): 5 to 18 s each on 16 vCPUs (AMD EPYC, Intel Xeon).", "HSE06 band edges of a bulk crystal in our DFT code (5 atoms): 34 s on 16 vCPUs (AMD EPYC).", "HSE06 band edges of a bulk crystal in our DFT code (7 atoms): 31 s on 16 vCPUs (AMD EPYC).", "r²SCAN+rVV10 relaxation of a slab in our DFT code, 3 runs (42 to 102 atoms): 63 to 696 s each on 16 vCPUs (AMD EPYC, Intel Xeon).", "r²SCAN+rVV10 single point of a slab in our DFT code, 3 runs (42 to 102 atoms): 48 to 270 s each on 16 vCPUs (AMD EPYC).", "HSE06 band edges of Ho₂O₂Se, at listed points and over the zone, in our DFT code (5 atoms): 21 s on 16 vCPUs (Intel Xeon).", "HSE06 band edges of GeSb₂Te₄, at listed points and over the zone, in our DFT code (7 atoms): 35 s on 16 vCPUs (Intel Xeon).", "HSE06 band edges of GeSb₂Te₄ over the zone, without and with spin–orbit coupling, each started from r²SCAN, in our DFT code (7 atoms): 131 s on 16 vCPUs (Intel Xeon)."]}